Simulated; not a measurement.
{"series": "Adsorption of W(CO)6 on bare oxides", "what_changes": "the oxide", "about": "These values are gathered from the members' own records, and the series may have further members that aren't given here. A pair of members is compared in the methods that have both. The methods disagree on it if two put it in opposite orders, each by more than any stated margin, and it's otherwise too close to tell if one is within that margin. Signs are counted likewise. A percentage is null where the mean size is within the margin. Agreement between methods doesn't show that they're right.", "quantities": [{"quantity": "adsorption energy, in eV", "methods_and_checks": ["Plane-wave PAW DFT, with one adsorbate in a periodic slab's cell. A learned potential proposed the poses, r²SCAN+rVV10 relaxed the best, and the other functionals took its lowest structure, which they relaxed again on metals and left as it was elsewhere, so another form may be lower in them. Each value is for the lowest structure found in which the adsorbate stays whole, counted from the clean slab and the free adsorbate, and is negative for binding. A member that reacted in every start, or in effect in its lowest structure, is missing. Reactions weren't searched for and no barrier was calculated, so a member with no remark on a lower product may be only metastable too. Members can also differ in their cell, as each one's coverage shows, and unlike surfaces in their slab's thickness and in how fully they're ended."], "members": [{"member": "bare MgO(100)", "note": "0.7 per nm²; C bonded to the surface's O at 1.41 Å; its class is unchecked against measurements", "r²SCAN+rVV10": -0.62, "rev-vdW-DF2": -0.28, "RPBE-D3": -0.22, "HSE06-D3": -0.89, "ωB97M-V": -0.5}, {"member": "bare α-Al₂O₃(0001)", "note": "0.7 per nm²; O bonded to the surface's Al at 2.11 Å; its class is unchecked against measurements", "r²SCAN+rVV10": -1.32, "rev-vdW-DF2": -1.01, "RPBE-D3": -0.85, "HSE06-D3": -1.38, "ωB97M-V": -1.29}, {"member": "bare α-quartz SiO₂(0001), closed by siloxane bridges", "note": "0.7 per nm²; no bond to the surface; its class is unchecked against measurements", "r²SCAN+rVV10": -0.37, "rev-vdW-DF2": -0.3, "RPBE-D3": -0.39, "HSE06-D3": -0.48, "ωB97M-V": -0.4}, {"member": "bare anatase TiO₂(101)", "note": "0.9 per nm²; O bonded to the surface's Ti at 2.57 Å; its class is unchecked against measurements", "r²SCAN+rVV10": -0.89, "rev-vdW-DF2": -0.61, "RPBE-D3": -0.56, "HSE06-D3": -0.99, "ωB97M-V": -0.93}, {"member": "bare Cu₂O(111)", "note": "0.8 per nm²; W bonded to the surface's Cu at 2.60 Å, with 1 Cu–O bond of the slab opened; counted from a metastable form of the clean slab; its class is unchecked against measurements", "r²SCAN+rVV10": -1.37, "rev-vdW-DF2": -1.04, "RPBE-D3": -0.83, "HSE06-D3": -1.54, "ωB97M-V": -1.34}, {"member": "bare wurtzite ZnO(10-10)", "note": "0.7 per nm²; C bonded to the surface's O at 1.37 Å; its class is unchecked against measurements", "r²SCAN+rVV10": -1.55, "rev-vdW-DF2": -1.1, "RPBE-D3": -0.92, "HSE06-D3": -1.56, "ωB97M-V": -1.52}, {"member": "bare β-Ga₂O₃(010)", "note": "0.7 per nm²; W bonded to the surface's Ga at 2.75 Å; counted from a metastable form of the clean slab; its class is unchecked against measurements", "r²SCAN+rVV10": -1.73, "rev-vdW-DF2": -1.16, "RPBE-D3": -0.71, "HSE06-D3": -1.73, "ωB97M-V": -1.79}, {"member": "bare bixbyite Y₂O₃(111)", "note": "0.5 per nm²; O bonded to the surface's Y at 2.37 Å; its class is unchecked against measurements", "r²SCAN+rVV10": -2.13, "rev-vdW-DF2": -1.73, "RPBE-D3": -1.31, "HSE06-D3": -2.28, "ωB97M-V": -2.06}, {"member": "bare monoclinic ZrO₂(-111)", "note": "0.8 per nm²; O bonded to the surface's Zr at 2.20 Å; its class is unchecked against measurements", "r²SCAN+rVV10": -1.47, "rev-vdW-DF2": -1.04, "RPBE-D3": -0.57, "HSE06-D3": -1.65, "ωB97M-V": -1.39}, {"member": "bare bixbyite In₂O₃(111)", "note": "0.6 per nm²; C bonded to the surface's O at 1.33 Å, with 1 In–O bond of the slab opened; its class is unchecked against measurements; its own record has a doubt", "r²SCAN+rVV10": -1.14, "rev-vdW-DF2": -0.66, "RPBE-D3": -0.37, "HSE06-D3": -1.29}, {"member": "bare rutile SnO₂(110)", "note": "0.8 per nm²; O partly bonded to the surface's Sn at 2.46 Å; its class is unchecked against measurements", "r²SCAN+rVV10": -1.16, "rev-vdW-DF2": -0.79, "RPBE-D3": -0.63, "HSE06-D3": -1.19, "ωB97M-V": -1.27}, {"member": "bare hexagonal La₂O₃(0001)", "note": "0.8 per nm²; O bonded to the surface's La at 2.53 Å; its class is unchecked against measurements", "r²SCAN+rVV10": -1.18, "rev-vdW-DF2": -0.75, "RPBE-D3": -0.26, "HSE06-D3": -1.45, "ωB97M-V": -1.05}, {"member": "bare monoclinic HfO₂(-111)", "note": "0.8 per nm²; O bonded to the surface's Hf at 2.17 Å; its class is unchecked against measurements", "r²SCAN+rVV10": -1.52, "rev-vdW-DF2": -1.02, "RPBE-D3": -0.53, "HSE06-D3": -1.61, "ωB97M-V": -1.4}], "agreement": {"margin": 0.05, "all methods": {"on_each_member's_sign": {"agree": 13, "disagree": 0}, "on_each_pair's_order": {"agree": 51, "disagree": 18, "too_close_to_tell": 9}}, "rev-vdW-DF2 against r²SCAN+rVV10": {"on_each_member's_sign": {"agree": 13, "disagree": 0}, "on_each_pair's_order": {"agree": 66, "disagree": 0, "too_close_to_tell": 12}, "mean_difference": 0.382, "mean_absolute_difference_as_percent_of_the_mean_size": 30.2, "mean_absolute_difference_in_changes_between_members_as_percent_of_their_mean_size": 26.0}, "RPBE-D3 against r²SCAN+rVV10": {"on_each_member's_sign": {"agree": 13, "disagree": 0}, "on_each_pair's_order": {"agree": 55, "disagree": 13, "too_close_to_tell": 10}, "mean_difference": 0.638, "mean_absolute_difference_as_percent_of_the_mean_size": 50.7, "mean_absolute_difference_in_changes_between_members_as_percent_of_their_mean_size": 66.3}, "HSE06-D3 against r²SCAN+rVV10": {"on_each_member's_sign": {"agree": 13, "disagree": 0}, "on_each_pair's_order": {"agree": 69, "disagree": 2, "too_close_to_tell": 7}, "mean_difference": -0.122, "mean_absolute_difference_as_percent_of_the_mean_size": 9.7, "mean_absolute_difference_in_changes_between_members_as_percent_of_their_mean_size": 19.4}, "ωB97M-V against r²SCAN+rVV10": {"on_each_member's_sign": {"agree": 12, "disagree": 0}, "on_each_pair's_order": {"agree": 60, "disagree": 0, "too_close_to_tell": 6}, "mean_difference": 0.0308, "mean_absolute_difference_as_percent_of_the_mean_size": 5.6, "mean_absolute_difference_in_changes_between_members_as_percent_of_their_mean_size": 16.5}}}]}